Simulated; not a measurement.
{"series": "Zr at the Σ11 (113)[1-10] symmetric tilt boundary of fcc metals", "what_changes": "the host", "about": "These values are gathered from the members' own records, and the series may have further members that aren't given here. A pair of members is compared in the methods that have both. The methods disagree on it if two put it in opposite orders, each by more than any stated margin, and it's otherwise too close to tell if one is within that margin. Signs are counted likewise. A percentage is null where the mean size is within the margin. Agreement between methods doesn't show that they're right.", "quantities": [{"quantity": "segregation energy, in eV: the guest's lowest form at the boundary less its lowest in the bulk, so negative where it's bound", "methods_and_checks": ["r²SCAN relaxations, from a learned potential's search, with the other methods as single points on those structures, scaled to their own lattices. They're at 0 K, with one guest in a small periodic cell. In our tests on 14 cases in metals, twice the area moved the lowest segregation energy by 0.04 eV on average (6% of the mean size, and at most 0.20 eV), and the change in the work of separation by 0.05 eV on average (5% of the mean size, and at most 0.39 eV). Harder searches on other potentials found a form over 0.05 eV lower, in the bulk or at the boundary, in none of 40 random cases, and on the faces in 1 of 40. This sort missed its lab check, of segregation energies in metals. Differences between guests' enthalpies in one metal were off by 0.43 eV, or 139% of their measured size. The median of three of our higher-energy boundaries stood for a polycrystal. Ours is the lowest site's energy at 0 K, while a measurement is made hot, and averages over many sites."], "members": [{"member": "Al", "note": "In our tests transition metals in aluminium still felt their images in cells of this size, so the values may be off by about 0.1 eV, which can be all of a weak binding.", "r²SCAN": -0.33, "PBEsol": -0.22, "RPBE": -0.21}, {"member": "Cu", "r²SCAN": -0.45, "PBEsol": -0.45, "RPBE": -0.36}, {"member": "Rh", "r²SCAN": -0.28, "PBEsol": -0.32, "RPBE": -0.26}], "agreement": {"margin": 0.05, "all methods": {"on_each_member's_sign": {"agree": 3, "disagree": 0}, "on_each_pair's_order": {"agree": 2, "disagree": 0, "too_close_to_tell": 1}}, "PBEsol against r²SCAN": {"on_each_member's_sign": {"agree": 3, "disagree": 0}, "on_each_pair's_order": {"agree": 2, "disagree": 0, "too_close_to_tell": 1}, "mean_difference": 0.0233, "mean_absolute_difference_as_percent_of_the_mean_size": 14.2, "mean_absolute_difference_in_changes_between_members_as_percent_of_their_mean_size": 88.2}, "RPBE against r²SCAN": {"on_each_member's_sign": {"agree": 3, "disagree": 0}, "on_each_pair's_order": {"agree": 2, "disagree": 0, "too_close_to_tell": 1}, "mean_difference": 0.0767, "mean_absolute_difference_as_percent_of_the_mean_size": 21.7, "mean_absolute_difference_in_changes_between_members_as_percent_of_their_mean_size": 58.8}}}, {"quantity": "change in the ideal work of separation, in eV for each guest, when the boundary is parted into two free faces, with the guest in its lowest form on or just under either face", "methods_and_checks": ["r²SCAN relaxations, from a learned potential's search, with the other methods as single points on those structures, scaled to their own lattices. They're at 0 K, with one guest in a small periodic cell. In our tests on 14 cases in metals, twice the area moved the lowest segregation energy by 0.04 eV on average (6% of the mean size, and at most 0.20 eV), and the change in the work of separation by 0.05 eV on average (5% of the mean size, and at most 0.39 eV). Harder searches on other potentials found a form over 0.05 eV lower, in the bulk or at the boundary, in none of 40 random cases, and on the faces in 1 of 40. This sort passed its lab check, of the sign of a guest's effect on cohesion in metals. Most of those measurements are loose, and the size of the change is unchecked."], "members": [{"member": "Al", "note": "In our tests transition metals in aluminium still felt their images in cells of this size, so the values may be off by about 0.1 eV, which can be all of a weak binding.", "r²SCAN": 0.33, "PBEsol": 0.44, "RPBE": 0.39}, {"member": "Cu", "r²SCAN": -0.1, "PBEsol": -0.05, "RPBE": 0.1}, {"member": "Rh", "r²SCAN": -0.23, "PBEsol": -0.26, "RPBE": -0.14}], "agreement": {"margin": 0.05, "all methods": {"on_each_member's_sign": {"agree": 2, "disagree": 1}, "on_each_pair's_order": {"agree": 3, "disagree": 0}}, "PBEsol against r²SCAN": {"on_each_member's_sign": {"agree": 2, "disagree": 0, "too_close_to_tell": 1}, "on_each_pair's_order": {"agree": 3, "disagree": 0}, "mean_difference": 0.0433, "mean_absolute_difference_as_percent_of_the_mean_size": 28.8, "mean_absolute_difference_in_changes_between_members_as_percent_of_their_mean_size": 25.0}, "RPBE against r²SCAN": {"on_each_member's_sign": {"agree": 2, "disagree": 1}, "on_each_pair's_order": {"agree": 3, "disagree": 0}, "mean_difference": 0.117, "mean_absolute_difference_as_percent_of_the_mean_size": 53.0, "mean_absolute_difference_in_changes_between_members_as_percent_of_their_mean_size": 25.0}}}]}